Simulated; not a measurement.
{"material": "P-3m1 Ho₂O₂Se(01-11) on Pbcn MgTe₂O₅(010)", "family": "junctions of semiconductors and insulators", "design": {"substrate": "MgTe2O5", "film": "Ho2O2Se", "fit": 1}, "method": "One abrupt interface between two stoichiometric slabs in vacuum, at 0 K, with the film strained to the substrate. Indices are on the axes of each space group's standard setting. Each crystal was relaxed beforehand in r²SCAN+rVV10 in VASP. The learned potential PET-MAD ranked its faces and endings, and with D3 chose the arrangement, and but for magnetic metals and some other magnets set the film's thinning and inner displacements and each slab's far face, which DFT holds as they are. r²SCAN+rVV10 in our DFT code (PAW, 480 eV, dipole correction) relaxed up to 6 Å on each side of the interface, and the same atoms of each slab alone, for up to three pairs of endings. The values are those of the pair with the highest work of separation less the cost of its two cuts, which is the potential's less what the bare slabs gain in DFT. Band edges are those of the unstrained bulk crystals in HSE06, plus any spin–orbit shift from r²SCAN in VASP, lined up by the atoms' potentials in each slab's middle, and followed to the interface along any field there.", "check_against_measurements": {"summary": "The valence offsets were compared with published measurements on 103 pairs, whatever face was measured, and the conduction offsets on 40, many of them derived from measured gaps. They were 0.91 and 0.93 eV off (root mean square). Half of the valence offsets were within 0.38 eV, but 19 missed by over 1 eV, and the worst by 3.9 eV. Sorted afterwards, those with a face that is said to be made neutral by a partly filled plane, or with a warning of a field, did no better than predicting no change, and those with a gap of over 6 eV were about 1.2 eV off. The work and the dipole are unchecked. About a fifth of the library was added after this comparison: most of its magnets, ordered alloys and semimetals, every crystal of over 24 atoms, and those with Pr, Nd or a noble gas.", "properties": {"valence offset": {"bar": "missed, with a mean error in a change of 0.92 eV, against a bar of 0.35 and 1.76 for predicting no change", "least_change_taken_as_resolved": "0.95 eV"}, "conduction offset": {"bar": "missed, with a mean error in a change of 0.70 eV, against a bar of 0.35 and 1.42 for predicting no change", "least_change_taken_as_resolved": "0.95 eV"}}}, "known_limit": "Where our DFT code holds a lanthanide's 4f shell in the core, it uses pslibrary's PAW files with an added f projector. That projector was set by agreement with VASP, so a repeat in VASP isn't wholly independent.", "warnings": ["The 4f electrons of Ho are held in the core, as for a trivalent atom, by pslibrary's PAW files with an added f projector that was set by agreement with VASP.", "Only those faces of MgTe₂O₅ that have small cells were tried, so it may have one of lower energy.", "Nothing tests how far the two crystals would react in time, or whether this interface could be grown. Other faces, endings or oxygen contents can give very different values."], "caution": "Some of these results are doubtful; see the notes after them.", "substrate": {"formula": "MgTe2O5", "space_group": "Pbcn", "lattice_lengths_A": [7.217, 10.587, 5.939], "face": "(010)", "cells_in_the_ending": 1, "outer_planes_before_relaxing": "MgO₃, Te₂ at 1.0 Å, O₂ at 1.6 Å, O₂ at 2.5 Å", "on_the_relaxed_bare_face": "each element's outermost atom lies at a depth of 0.0 Å for O, 0.4 Å for Mg and 1.0 Å for Te", "hse06_gap_eV": 3.27, "r2scan_rvv10_gap_without_spin_orbit_coupling_eV": 2.68, "spin_orbit_coupling_included": true, "bare_ionisation_energy_eV": 6.4, "bare_electron_affinity_eV": 3.13}, "film": {"formula": "Ho2O2Se", "space_group": "P-3m1", "lattice_lengths_A": [3.79, 3.79, 6.744], "face": "(01-11)", "cells_in_the_ending": 1, "outer_planes_before_relaxing": "O, Ho₂Se at 0.9 Å, O at 1.7 Å, O at 3.0 Å", "on_the_relaxed_bare_face": "each element's outermost atom lies at a depth of 0.0 Å for O, 0.4 Å for Se and 0.5 Å for Ho", "note": "The lattice lengths are the unstrained crystal's, and the bare levels the strained film's.", "hse06_gap_eV": 2.96, "r2scan_rvv10_gap_without_spin_orbit_coupling_eV": 2.48, "spin_orbit_coupling_included": true, "bare_ionisation_energy_eV": 5.2, "bare_electron_affinity_eV": 2.24}, "fit": "3 cells of Ho₂O₂Se(01-11) on 2 of MgTe₂O₅(010), with [1-101] along [101], in 85.7 Å² and 233 atoms; the film is strained by +4.5% and −3.8% in the plane and −0.5% along its normal", "values": {"valence_offset_eV": 1.21, "conduction_offset_eV": 0.9, "work_of_separation_J_per_m2": 0.95, "shortest_distance_across_A": 1.94, "interface_dipole_eV": 0.01, "alignment": "staggered (type II), with the lower conduction edge in MgTe₂O₅ and the higher valence edge in Ho₂O₂Se"}, "standard_errors": {}, "definitions": {"valence_offset_eV": "The film's valence edge less the substrate's.", "conduction_offset_eV": "The film's conduction edge less the substrate's.", "work_of_separation_J_per_m2": "The energy to part the interface into two relaxed slabs, with the film still strained.", "shortest_distance_across_A": "The shortest distance between an atom of the substrate and one of the film.", "interface_dipole_eV": "How far joining raises the film's levels against the substrate's, from where a common vacuum level puts them."}, "search": ["the learned potential PET-MAD, with D3's dispersion, relaxed 32 placings, and has a work of separation of 0.95 J/m² for this one", "MgTe₂O₅ ends, before relaxing and in one cell of its face, in MgO₃, Te₂ at 1.0 Å, O₂ at 1.6 Å, O₂ at 2.5 Å", "Ho₂O₂Se ends, before relaxing and in one cell of its face, in O, Ho₂Se at 0.9 Å, O at 1.7 Å, O at 3.0 Å", "the potential has no spin, and was given Y in place of Ho"], "other_endings": [], "bonding": "shortest distance across 1.94 Å (O–Mg, the film's atom first); contacts within 1.17 times their covalent radii and 0.7 Å of both atoms' shortest: O–Mg 2.3 per nm² at 1.94–1.97 Å, Ho–O 5.8 per nm² at 2.37–2.81 Å, Se–Te 1.2 per nm² at 3.00 Å", "structure": {"cell_A": [[5.939, 7.217, 0.0], [-5.939, 7.217, 0.0], [0.0, 0.0, 56.0]], "symbols": "Mg O O O Te Te O O O O Te Te O O O Mg Mg O O O Te Te O O O O Te Te O O O Mg Mg O O O Te Te O O O O Te Te O O O Mg Mg O O O Te Te O O O O Te Te O O O Mg Mg O O O Te Te O O O O Te Te O O O Mg Mg O O O Te Te O O O O Te Te O O O Mg Mg O O O Te Te O O O O Te Te O O O Mg Mg O O O Te Te O O O O Te Te O O O Mg O Ho Se Ho O O Ho Se Ho O O Ho Se Ho O O Ho Se Ho O O Ho Se Ho O O Ho Se Ho O O Ho Se Ho O O Ho Se Ho O O Ho Se Ho O O Ho Se Ho O O Ho Se Ho O O Ho Se Ho O O Ho Se Ho O O Ho Se Ho O O Ho Se Ho O O Ho Se Ho O O Ho Se Ho O O Ho Se Ho O O Ho Se Ho O O Ho Se Ho O O Ho Se Ho O", "substrate_atoms": 128, "positions_from_the_learned_potential_A": [[-1.49, 7.22, 7.88], [1.48, 3.61, 7.58], [2.89, 6.09, 7.53], [0.07, 1.14, 7.53], [2.93, 4.53, 8.54], [0.04, 2.69, 8.54], [-0.94, 13.04, 9.15], [-2.03, 8.63, 9.15], [1.91, 4.99, 10.08], [1.05, 2.22, 10.08], [0.03, 13.47, 10.69], [-2.99, 8.18, 10.69], [-0.27, 11.89, 11.62], [-2.7, 9.76, 11.63], [-1.48, 7.22, 11.62], [1.48, 3.61, 11.68], [-1.48, 10.83, 12.92], [-4.45, 7.22, 12.97], [0.3, 2.53, 13.02], [2.67, 4.68, 13.02], [0.03, 0.96, 13.96], [2.94, 6.26, 13.96], [-1.88, 9.45, 14.48], [-1.09, 12.2, 14.48], [1.09, 1.38, 15.45], [1.88, 5.84, 15.45], [-2.94, 9.87, 15.97], [-0.03, 11.79, 15.97], [-2.67, 8.29, 16.91], [-0.3, 13.36, 16.91], [-1.48, 10.83, 16.96], [-4.45, 7.22, 17.01], [-1.48, 7.22, 18.21], [1.48, 3.61, 18.26], [2.67, 6.14, 18.31], [0.3, 1.07, 18.31], [2.94, 4.57, 19.25], [0.03, 2.65, 19.25], [-1.09, 13.06, 19.78], [-1.88, 8.59, 19.78], [1.88, 4.99, 20.74], [1.09, 2.23, 20.74], [-0.03, 13.47, 21.26], [-2.94, 8.18, 21.26], [-0.3, 11.9, 22.21], [-2.67, 9.75, 22.21], [-1.48, 7.22, 22.25], [1.48, 3.61, 22.31], [-1.52, 10.65, 23.53], [-4.58, 7.29, 23.59], [0.27, 2.67, 23.6], [2.73, 4.62, 23.55], [-0.14, 1.14, 24.55], [3.12, 6.14, 24.49], [-2.46, 9.16, 24.93], [-1.09, 11.96, 25.1], [0.76, 1.48, 26.14], [2.31, 5.66, 26.12], [-2.9, 9.69, 26.67], [0.17, 11.36, 26.37], [-3.16, 8.09, 27.64], [-0.16, 12.55, 27.77], [-0.94, 9.83, 27.01], [-5.0, 7.15, 27.4], [4.45, 7.22, 7.88], [1.48, 10.83, 7.58], [-3.05, 6.09, 7.53], [0.07, 8.36, 7.53], [-3.01, 4.53, 8.54], [0.04, 9.91, 8.54], [-0.94, 5.82, 9.15], [3.91, 8.63, 9.15], [-4.03, 4.99, 10.08], [1.05, 9.44, 10.08], [0.03, 6.26, 10.69], [2.94, 8.18, 10.69], [-0.27, 4.67, 11.62], [3.24, 9.76, 11.63], [4.46, 7.22, 11.62], [1.48, 10.82, 11.68], [-1.48, 3.61, 12.92], [1.48, 7.22, 12.97], [0.3, 9.75, 13.02], [-3.26, 4.68, 13.02], [0.03, 8.18, 13.96], [-3.0, 6.26, 13.96], [4.06, 9.45, 14.48], [-1.09, 4.99, 14.48], [1.09, 8.59, 15.45], [-4.06, 5.84, 15.45], [3.0, 9.87, 15.97], [-0.03, 4.57, 15.97], [3.26, 8.29, 16.91], [-0.3, 6.14, 16.91], [-1.48, 3.61, 16.96], [1.48, 7.22, 17.01], [4.45, 7.22, 18.21], [1.48, 10.83, 18.26], [-3.26, 6.14, 18.31], [0.3, 8.29, 18.31], [-3.0, 4.57, 19.25], [0.03, 9.87, 19.25], [-1.09, 5.84, 19.78], [4.06, 8.59, 19.78], [-4.06, 4.99, 20.74], [1.09, 9.45, 20.74], [-0.03, 6.26, 21.26], [3.0, 8.18, 21.26], [-0.3, 4.68, 22.21], [3.26, 9.75, 22.21], [4.45, 7.22, 22.25], [1.48, 10.83, 22.31], [-1.45, 3.82, 23.58], [1.49, 7.1, 23.66], [0.32, 9.71, 23.78], [-3.27, 4.75, 23.65], [0.23, 8.1, 24.76], [-3.15, 6.39, 24.56], [-1.74, 2.61, 25.22], [-0.74, 5.3, 25.13], [1.56, 8.46, 26.06], [-4.31, 5.91, 25.98], [3.21, 10.01, 26.83], [0.13, 4.7, 26.68], [3.89, 8.39, 27.52], [0.29, 6.25, 27.72], [-1.57, 4.22, 27.64], [2.14, 7.12, 27.43], [-1.61, 7.34, 48.47], [-3.59, 6.4, 47.92], [-1.61, 4.13, 48.08], [-1.61, 9.26, 47.54], [-3.59, 8.35, 46.83], [-3.59, 5.83, 45.73], [-1.61, 4.9, 45.01], [-1.61, 9.98, 44.79], [-3.59, 7.81, 44.68], [-1.61, 6.87, 44.0], [-1.61, 4.45, 42.71], [2.35, 10.74, 41.99], [-3.59, 8.59, 41.87], [-1.61, 6.44, 41.75], [-3.59, 5.51, 41.03], [2.35, 10.29, 39.77], [-3.59, 9.36, 39.05], [-1.61, 7.21, 38.93], [-3.59, 5.06, 38.82], [-1.61, 4.13, 38.1], [-3.59, 8.9, 36.83], [-1.61, 7.98, 36.11], [-3.59, 5.83, 36.0], [-1.61, 3.68, 35.88], [-1.61, 9.96, 35.16], [-1.61, 7.52, 33.89], [-3.6, 6.57, 33.14], [-1.62, 4.44, 33.01], [-1.61, 9.51, 32.9], [-3.59, 8.59, 32.24], [-3.68, 6.06, 30.97], [-1.59, 5.15, 30.18], [0.45, 3.09, 29.9], [-3.51, 8.12, 30.0], [-1.59, 7.17, 29.74], [2.35, 7.34, 48.47], [0.37, 6.4, 47.92], [2.35, 4.13, 48.08], [2.35, 9.26, 47.54], [0.37, 8.35, 46.83], [0.37, 5.83, 45.73], [2.35, 4.9, 45.01], [2.35, 9.98, 44.79], [0.37, 7.81, 44.68], [2.35, 6.87, 44.0], [2.35, 4.45, 42.71], [0.37, 3.52, 41.99], [0.37, 8.59, 41.87], [2.35, 6.44, 41.75], [0.37, 5.51, 41.03], [0.37, 3.07, 39.77], [0.37, 9.36, 39.05], [2.35, 7.21, 38.93], [0.37, 5.06, 38.82], [2.35, 4.13, 38.1], [0.37, 8.9, 36.83], [2.35, 7.98, 36.11], [0.37, 5.83, 36.0], [2.35, 3.68, 35.88], [2.35, 9.96, 35.16], [2.37, 7.54, 33.88], [0.36, 6.6, 33.19], [2.37, 4.46, 33.11], [2.35, 9.52, 32.89], [0.39, 8.58, 32.18], [0.43, 6.06, 31.06], [2.36, 5.17, 30.39], [-1.63, 10.31, 30.05], [0.32, 8.01, 30.0], [2.36, 7.09, 29.36], [-5.57, 7.34, 48.47], [4.33, 6.4, 47.92], [0.37, 11.35, 48.08], [0.37, 2.04, 47.54], [4.33, 8.35, 46.83], [4.33, 5.83, 45.73], [0.37, 12.11, 45.01], [0.37, 2.77, 44.79], [4.33, 7.81, 44.68], [-5.57, 6.87, 44.0], [0.37, 11.67, 42.71], [-1.61, 10.74, 41.99], [4.33, 8.59, 41.87], [0.37, 13.66, 41.75], [4.33, 5.51, 41.03], [-1.61, 10.29, 39.77], [-1.61, 2.14, 39.05], [-5.57, 7.21, 38.93], [-1.61, 12.27, 38.82], [0.37, 11.35, 38.1], [4.33, 8.9, 36.83], [0.37, 0.76, 36.11], [4.33, 5.83, 36.0], [0.37, 10.89, 35.88], [0.37, 2.75, 35.16], [-5.59, 7.54, 33.88], [4.35, 6.63, 33.14], [0.36, 11.65, 33.03], [0.37, 2.31, 32.88], [4.32, 8.62, 32.13], [4.37, 6.16, 30.96], [0.32, 12.46, 30.14], [2.26, 10.27, 29.78], [4.35, 8.12, 29.86], [-5.5, 7.29, 29.3]], "relaxed_positions_A": [[-1.49, 7.22, 7.88], [1.48, 3.61, 7.58], [2.89, 6.09, 7.53], [0.07, 1.14, 7.53], [2.93, 4.53, 8.54], [0.04, 2.69, 8.54], [-0.94, 13.04, 9.15], [-2.03, 8.63, 9.15], [1.91, 4.99, 10.08], [1.05, 2.22, 10.08], [0.03, 13.47, 10.69], [-2.99, 8.18, 10.69], [-0.27, 11.89, 11.62], [-2.7, 9.76, 11.63], [-1.48, 7.22, 11.62], [1.48, 3.61, 11.68], [-1.48, 10.83, 12.92], [-4.45, 7.22, 12.97], [0.3, 2.53, 13.02], [2.67, 4.68, 13.02], [0.03, 0.96, 13.96], [2.94, 6.26, 13.96], [-1.88, 9.45, 14.48], [-1.09, 12.2, 14.48], [1.09, 1.38, 15.45], [1.88, 5.84, 15.45], [-2.94, 9.87, 15.97], [-0.03, 11.79, 15.97], [-2.67, 8.29, 16.91], [-0.3, 13.36, 16.91], [-1.48, 10.83, 16.96], [-4.45, 7.22, 17.01], [-1.48, 7.22, 18.21], [1.48, 3.61, 18.26], [2.67, 6.14, 18.31], [0.3, 1.07, 18.31], [2.94, 4.57, 19.25], [0.03, 2.65, 19.25], [-1.09, 13.06, 19.78], [-1.88, 8.59, 19.78], [1.88, 4.99, 20.74], [1.09, 2.23, 20.74], [-0.03, 13.47, 21.26], [-2.94, 8.18, 21.26], [-0.3, 11.9, 22.21], [-2.67, 9.75, 22.21], [-1.48, 7.22, 22.25], [1.48, 3.61, 22.31], [-1.54, 10.63, 23.56], [-4.58, 7.3, 23.57], [0.28, 2.67, 23.61], [2.73, 4.64, 23.53], [-0.16, 1.17, 24.56], [3.12, 6.14, 24.5], [-2.49, 9.19, 24.95], [-1.09, 11.96, 25.12], [0.76, 1.5, 26.14], [2.31, 5.65, 26.11], [-2.86, 9.68, 26.7], [0.19, 11.35, 26.36], [-3.16, 8.07, 27.63], [-0.15, 12.51, 27.78], [-0.9, 9.79, 26.96], [-5.02, 7.16, 27.39], [4.45, 7.22, 7.88], [1.48, 10.83, 7.58], [-3.05, 6.09, 7.53], [0.07, 8.36, 7.53], [-3.01, 4.53, 8.54], [0.04, 9.91, 8.54], [-0.94, 5.82, 9.15], [3.91, 8.63, 9.15], [-4.03, 4.99, 10.08], [1.05, 9.44, 10.08], [0.03, 6.26, 10.69], [2.94, 8.18, 10.69], [-0.27, 4.67, 11.62], [3.24, 9.76, 11.63], [4.46, 7.22, 11.62], [1.48, 10.82, 11.68], [-1.48, 3.61, 12.92], [1.48, 7.22, 12.97], [0.3, 9.75, 13.02], [-3.26, 4.68, 13.02], [0.03, 8.18, 13.96], [-3.0, 6.26, 13.96], [4.06, 9.45, 14.48], [-1.09, 4.99, 14.48], [1.09, 8.59, 15.45], [-4.06, 5.84, 15.45], [3.0, 9.87, 15.97], [-0.03, 4.57, 15.97], [3.26, 8.29, 16.91], [-0.3, 6.14, 16.91], [-1.48, 3.61, 16.96], [1.48, 7.22, 17.01], [4.45, 7.22, 18.21], [1.48, 10.83, 18.26], [-3.26, 6.14, 18.31], [0.3, 8.29, 18.31], [-3.0, 4.57, 19.25], [0.03, 9.87, 19.25], [-1.09, 5.84, 19.78], [4.06, 8.59, 19.78], [-4.06, 4.99, 20.74], [1.09, 9.45, 20.74], [-0.03, 6.26, 21.26], [3.0, 8.18, 21.26], [-0.3, 4.68, 22.21], [3.26, 9.75, 22.21], [4.45, 7.22, 22.25], [1.48, 10.83, 22.31], [-1.44, 3.86, 23.62], [1.5, 7.1, 23.66], [0.32, 9.7, 23.78], [-3.27, 4.77, 23.65], [0.24, 8.09, 24.76], [-3.18, 6.41, 24.56], [-1.71, 2.61, 25.24], [-0.74, 5.3, 25.16], [1.58, 8.44, 26.05], [-4.36, 5.92, 25.95], [3.23, 10.01, 26.87], [0.13, 4.7, 26.7], [3.91, 8.38, 27.52], [0.3, 6.24, 27.74], [-1.56, 4.24, 27.66], [2.16, 7.1, 27.43], [-1.61, 7.3, 48.35], [-3.59, 6.36, 47.79], [-1.61, 4.1, 47.96], [-1.61, 9.22, 47.42], [-3.59, 8.31, 46.71], [-3.59, 5.8, 45.6], [-1.61, 4.86, 44.88], [-1.61, 9.95, 44.67], [-3.58, 7.78, 44.56], [-1.61, 6.84, 43.88], [-1.61, 4.42, 42.58], [2.35, 10.71, 41.86], [-3.59, 8.56, 41.75], [-1.61, 6.41, 41.63], [-3.59, 5.48, 40.91], [2.35, 10.25, 39.65], [-3.59, 9.32, 38.92], [-1.61, 7.17, 38.81], [-3.59, 5.02, 38.69], [-1.61, 4.1, 37.97], [-3.59, 8.87, 36.71], [-1.61, 7.94, 35.99], [-3.59, 5.79, 35.87], [-1.61, 3.64, 35.76], [-1.61, 9.93, 35.04], [-1.6, 7.48, 33.79], [-3.6, 6.54, 33.06], [-1.62, 4.4, 32.92], [-1.6, 9.47, 32.81], [-3.59, 8.55, 32.18], [-3.67, 6.02, 30.91], [-1.59, 5.13, 30.14], [0.45, 3.06, 29.83], [-3.51, 8.07, 29.98], [-1.6, 7.15, 29.72], [2.35, 7.3, 48.35], [0.37, 6.36, 47.79], [2.35, 4.1, 47.96], [2.35, 9.22, 47.42], [0.37, 8.31, 46.71], [0.37, 5.8, 45.6], [2.35, 4.86, 44.88], [2.35, 9.95, 44.67], [0.37, 7.78, 44.56], [2.35, 6.84, 43.88], [2.35, 4.42, 42.58], [0.37, 3.49, 41.86], [0.37, 8.56, 41.75], [2.35, 6.41, 41.63], [0.37, 5.48, 40.91], [0.37, 3.04, 39.65], [0.37, 9.32, 38.92], [2.35, 7.17, 38.81], [0.37, 5.02, 38.69], [2.35, 4.1, 37.97], [0.37, 8.87, 36.71], [2.35, 7.94, 35.99], [0.37, 5.79, 35.87], [2.35, 3.64, 35.76], [2.35, 9.93, 35.04], [2.36, 7.51, 33.78], [0.36, 6.56, 33.1], [2.37, 4.42, 33.01], [2.35, 9.47, 32.81], [0.39, 8.54, 32.1], [0.43, 6.02, 30.99], [2.36, 5.14, 30.35], [-1.64, 10.28, 29.95], [0.32, 7.96, 29.96], [2.37, 7.07, 29.35], [-5.57, 7.3, 48.35], [4.33, 6.36, 47.79], [0.37, 11.32, 47.96], [0.37, 2.01, 47.42], [4.33, 8.31, 46.71], [4.33, 5.8, 45.6], [0.37, 12.08, 44.88], [0.37, 2.73, 44.67], [4.33, 7.78, 44.56], [-5.57, 6.84, 43.88], [0.37, 11.63, 42.58], [-1.61, 10.71, 41.86], [4.33, 8.56, 41.75], [0.37, 13.62, 41.63], [4.33, 5.48, 40.91], [-1.61, 10.25, 39.65], [-1.61, 2.11, 38.92], [-5.57, 7.17, 38.81], [-1.61, 12.24, 38.69], [0.37, 11.31, 37.97], [4.33, 8.87, 36.71], [0.37, 0.73, 35.99], [4.33, 5.79, 35.87], [0.37, 10.86, 35.76], [0.37, 2.71, 35.04], [-5.59, 7.5, 33.77], [4.35, 6.6, 33.07], [0.37, 11.61, 32.93], [0.38, 2.27, 32.8], [4.32, 8.59, 32.07], [4.37, 6.12, 30.91], [0.32, 12.44, 30.11], [2.24, 10.24, 29.69], [4.36, 8.08, 29.85], [-5.51, 7.26, 29.3]], "largest_force_eV_per_A": 0.058}, "notes_on_the_results": {"warnings": ["The joined cell has rearranged, moving an atom of O in MgTe₂O₅ by 1.3 Å, and another search could end elsewhere."]}, "run_times": ["structure search with the learned potential PET-MAD and D3 (233 atoms): 688 s on 16 vCPUs (AMD EPYC).", "r²SCAN+rVV10 potentials and edges of a bulk crystal in our DFT code, 2 runs (5 to 32 atoms): 5 to 8 s each on 16 vCPUs (AMD EPYC).", "HSE06 band edges of a bulk crystal in our DFT code (32 atoms): 12 s on 60 vCPUs (AMD EPYC).", "HSE06 band edges of a bulk crystal in our DFT code (5 atoms): 34 s on 16 vCPUs (AMD EPYC).", "r²SCAN+rVV10 relaxation of a slab in our DFT code, 3 runs (105 to 233 atoms): 107 to 1,476 s each on 16 vCPUs (AMD EPYC, Intel Xeon).", "r²SCAN+rVV10 single point of a slab in our DFT code, 3 runs (105 to 233 atoms): 52 to 309 s each on 16 vCPUs (AMD EPYC, Intel Xeon)."]}